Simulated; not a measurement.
{"formula": "CsVPS5", "space_group": "P-1", "property": "magnetic ground state among collinear orders", "method": {"name": "r²SCAN+rVV10", "program": "dft", "known_error": "On insulators without a U in our tests, it told rightly whether a magnet has a net moment or is an antiferromagnet in 124 of 135, missed measured ordered moments by 0.4 μB on average, and gave an order to 9 of 22 that really have none. Its competing phases and elements may have used any of our builds. Put on one zero, their energies agreed within 0.13 meV per atom in nine of ten, but about one magnetic run in fifty ended in another state."}, "notes": ["The moments are spins alone, and a site's is that within a sphere whose radius is about 0.4 of its atom's shortest bond.", "A label such as S1 counts that element's sites, in the structure's order."], "caution": "Some of these results are doubtful; see the notes after them.", "values": {"magnetic_order": "ferromagnetic", "kind_of_order_is_decided_in_this_method": false, "net_moment_μB_per_formula_unit": 1.0, "magnetisation_T": 0.057, "site_moments_μB": {"V": 1.05, "S1": -0.12}, "list_of_orders": [{"order": "parallel spins", "energy_meV_per_magnetic_atom": 0}, {"order": "spins opposed in none of the V–V pairs at 2.95 Å, none at 4.03 Å, none at 6.84 Å and all at 8.83 Å", "energy_meV_per_magnetic_atom": 0.1}, {"order": "spins opposed in none of the V–V pairs at 2.95 Å, none at 4.03 Å, all at 6.84 Å and none at 8.83 Å", "energy_meV_per_magnetic_atom": 0.4}, {"order": "spins opposed in none of the V–V pairs at 2.95 Å, none at 4.03 Å, all at 6.84 Å and all at 8.83 Å", "energy_meV_per_magnetic_atom": 0.4}, {"order": "spins opposed in all of the V–V pairs at 2.95 Å, none at 4.03 Å, none at 6.84 Å and none at 8.83 Å (0.6 μB on V)", "energy_meV_per_magnetic_atom": 85}]}, "structure": {"cell": {"a": 6.985, "b": 6.84, "c": 9.088, "alpha": 100.77, "beta": 104.6, "gamma": 92.54}, "sites": [["Cs", "2i", 0.1853, 0.2369, 0.5019], ["V", "2i", 0.2114, 0.9996, 0.0007], ["P", "2i", 0.4019, 0.7901, 0.7314], ["S", "2i", 0.0333, 0.8445, 0.1256], ["S", "2i", 0.193, 0.6824, 0.828], ["S", "2i", 0.3195, 0.7373, 0.5014], ["S", "2i", 0.3346, 0.3159, 0.1715], ["S", "2i", 0.452, 0.089, 0.8408]], "relaxed_in": "r²SCAN+rVV10", "starting_structure": "a guess, made by putting other elements into another crystal's structure, and relaxing or resizing it with learned potentials"}, "ground_state": {"method": "r²SCAN+rVV10", "program": "dft", "energy_above_hull_meV_per_atom": 7}, "notes_on_the_results": {"notes": ["By their coarse meshes of k-points, the list's energies can be several meV off.", "The crystal's relaxation moved far from the starting structure.", "The magnetic order is undecided, since the lowest states are too close to rank with confidence. One of them has opposed spins and no net moment, and the values are for another.", "This is the lowest state found from 22 collinear starts. The list's distances and energies, per V, are from rougher runs with fewer k-points, on the structure relaxed from parallel spins. With the full k-points, and relaxed only where that promised a gain, the best other state lies 0.2 meV per V higher. The list leaves out further states, from +10.1 up.", "Calculated moments can open a gap as narrow as this crystal's in one that is really a metal, as r²SCAN's do in TaSe₂, though a real gap may also be wider."]}}